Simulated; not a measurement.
{"formula": "SrB2Se4", "space_group": "R-3", "property": "effective masses", "method": {"name": "r²SCAN+rVV10 without spin–orbit coupling or phonons, as the bare bands' conductivity masses, averaged over each edge's carriers at 300 K", "program": "The DFT code and BoltzTraP2 26.3.1", "known_error": "In our tests against HSE06 with spin–orbit coupling, r²SCAN's mean masses were 8% off for the electrons of 12 semiconductors and 13% off for the holes of nine, which were mostly too light."}, "notes": ["A carrier's mass is the harmonic mean over directions.", "The distance to the next band is the least at one k-point, among the states within 0.1 eV of the edge.", "Coordinates of k are in the reciprocal axes of the conventional cell.", "The remaining notes are on the crystal's structure and ground state.", "The gap in r²SCAN+rVV10 is typically 20 to 30% too narrow, by our tests."], "caution": "The crystal's structure or ground state is in some doubt; see the notes after the results.", "values": {"electron_mass_mₑ": 1.4, "electron_masses_by_direction_mₑ": {"in the ab plane": 1.5, "along c": 1.3}, "electron_density_of_states_mass_mₑ": 4.7, "effective_density_of_conduction_states_at_300_K_per_cm3": 2.5e+20, "conduction_bottom_at": "zone-boundary point k = (0, 0.5, 1)", "distance_to_the_next_conduction_band_eV": 0.0, "hole_mass_mₑ": 1.8, "hole_masses_by_direction_mₑ": {"in the ab plane": 3.1, "along c": 0.96}, "hole_density_of_states_mass_mₑ": 4.3, "effective_density_of_valence_states_at_300_K_per_cm3": 2.2e+20, "valence_top_at": "zone-boundary point k = (0, 0.5, 1)", "distance_to_the_next_valence_band_eV": 0.04}, "structure": {"cell": {"a": 9.148, "c": 22.025}, "sites": [["Sr", "3a", 0, 0, 0], ["Sr", "6c", 0, 0, 0.1947], ["B", "18f", 0.0343, 0.2178, 0.5832], ["Se", "18f", 0.0369, 0.2361, 0.4121], ["Se", "18f", 0.0507, 0.2815, 0.9074]], "relaxed_in": "r²SCAN+rVV10", "starting_structure": "a guess, made by putting other elements into another crystal's structure, and relaxing or resizing it with learned potentials"}, "ground_state": {"method": "r²SCAN+rVV10", "program": "dft", "energy_above_hull_meV_per_atom": 53, "magnetic_order": "none"}, "notes_on_the_results": {"notes": ["The remaining notes are on the crystal's structure and ground state.", "Another structure of this formula, one from our own calculations in space group Cccm, lies 52 meV per atom below the crystal."]}, "run_times": {"this_property": ["r²SCAN+rVV10 single point with band energies, 6 runs (21 atoms, 16 k-points): from 7 s (bands at 14 k-points) to 73 s (bands at 320 k-points) on 16 vCPUs, summing to 4.7 min.", "r²SCAN+rVV10 single point with band energies (21 atoms, 16 k-points, bands at 1 k-point): 19 s on 4 vCPUs (Intel Xeon).", "BoltzTraP2, band interpolation and Boltzmann transport (21 atoms, 8 bands, 449 irreducible k-points): 16 s on 4 vCPUs (AMD EPYC).", "Together these used 78 vCPU-minutes."]}}